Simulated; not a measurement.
{"series": "Adsorption of the compounds MCl4 on diamond(111), with one H on each top C atom, beyond DFT", "what_changes": "the central atom M", "about": "These values are gathered from the members' own records, and the series may have further members that aren't given here. A pair of members is compared in the methods that have both. The methods disagree on it if two put it in opposite orders, each by more than any stated margin, and it's otherwise too close to tell if one is within that margin. Signs are counted likewise. A percentage is null where the mean size is within the margin. Agreement between methods doesn't show that they're right.", "quantities": [{"quantity": "adsorption energy, in eV", "methods_and_checks": ["Plane-wave PAW DFT, with one adsorbate in a periodic slab's cell. A learned potential proposed the poses, r²SCAN+rVV10 relaxed the best, and the other functionals took its lowest structure, which they relaxed again on metals and left as it was elsewhere, so another form may be lower in them. Each value is for the lowest structure found in which the adsorbate stays whole, counted from the clean slab and the free adsorbate, and is negative for binding. A member that reacted in every start, or in effect in its lowest structure, is missing. Reactions weren't searched for and no barrier was calculated, so a member with no remark on a lower product may be only metastable too. Members can also differ in their cell, as each one's coverage shows, and unlike surfaces in their slab's thickness and in how fully they're ended. The methods beyond DFT are single points on r²SCAN+rVV10's structures. The RPA takes the whole slab and PBEsol's orbitals, and rSE adds renormalised single excitations. A CCSD(T)-corrected value is RPA+rSE's on the slab, or failing that r²SCAN+rVV10's, plus CCSD(T)'s difference from it on a capped cluster."], "members": [{"member": "SiCl4", "note": "1.1 per nm²; no bond to the surface; in r²SCAN+rVV10 its class is unchecked against measurements; in CCSD(T) its class is unchecked against measurements; a value beyond DFT has a doubt", "CCSD(T)-corrected": -0.31, "RPA+rSE": -0.31, "RPA": -0.25, "r²SCAN+rVV10": -0.35, "rev-vdW-DF2": -0.3, "RPBE-D3": -0.32, "HSE06-D3": -0.41, "ωB97M-V": -0.42}, {"member": "HfCl4", "note": "1.1 per nm²; no bond to the surface; in r²SCAN+rVV10 its class is unchecked against measurements; in CCSD(T) its class is unchecked against measurements; a value beyond DFT has a doubt", "CCSD(T)-corrected": -0.37, "RPA+rSE": -0.38, "RPA": -0.3, "r²SCAN+rVV10": -0.4, "rev-vdW-DF2": -0.34, "RPBE-D3": -0.39, "HSE06-D3": -0.51, "ωB97M-V": -0.48}], "agreement": {"margin": 0.05, "all methods": {"on_each_member's_sign": {"agree": 2, "disagree": 0}, "on_each_pair's_order": {"agree": 0, "disagree": 0, "too_close_to_tell": 1}}, "RPA+rSE against CCSD(T)-corrected": {"on_each_member's_sign": {"agree": 2, "disagree": 0}, "on_each_pair's_order": {"agree": 1, "disagree": 0}, "mean_difference": -0.005, "mean_absolute_difference_as_percent_of_the_mean_size": 1.5, "mean_absolute_difference_in_changes_between_members_as_percent_of_their_mean_size": 16.7}, "RPA against CCSD(T)-corrected": {"on_each_member's_sign": {"agree": 2, "disagree": 0}, "on_each_pair's_order": {"agree": 0, "disagree": 0, "too_close_to_tell": 1}, "mean_difference": 0.065, "mean_absolute_difference_as_percent_of_the_mean_size": 19.1, "mean_absolute_difference_in_changes_between_members_as_percent_of_their_mean_size": 16.7}, "r²SCAN+rVV10 against CCSD(T)-corrected": {"on_each_member's_sign": {"agree": 2, "disagree": 0}, "on_each_pair's_order": {"agree": 0, "disagree": 0, "too_close_to_tell": 1}, "mean_difference": -0.035, "mean_absolute_difference_as_percent_of_the_mean_size": 10.3, "mean_absolute_difference_in_changes_between_members_as_percent_of_their_mean_size": 16.7}, "rev-vdW-DF2 against CCSD(T)-corrected": {"on_each_member's_sign": {"agree": 2, "disagree": 0}, "on_each_pair's_order": {"agree": 0, "disagree": 0, "too_close_to_tell": 1}, "mean_difference": 0.02, "mean_absolute_difference_as_percent_of_the_mean_size": 5.9, "mean_absolute_difference_in_changes_between_members_as_percent_of_their_mean_size": 33.3}, "RPBE-D3 against CCSD(T)-corrected": {"on_each_member's_sign": {"agree": 2, "disagree": 0}, "on_each_pair's_order": {"agree": 1, "disagree": 0}, "mean_difference": -0.015, "mean_absolute_difference_as_percent_of_the_mean_size": 4.4, "mean_absolute_difference_in_changes_between_members_as_percent_of_their_mean_size": 16.7}, "HSE06-D3 against CCSD(T)-corrected": {"on_each_member's_sign": {"agree": 2, "disagree": 0}, "on_each_pair's_order": {"agree": 1, "disagree": 0}, "mean_difference": -0.12, "mean_absolute_difference_as_percent_of_the_mean_size": 35.3, "mean_absolute_difference_in_changes_between_members_as_percent_of_their_mean_size": 66.7}, "ωB97M-V against CCSD(T)-corrected": {"on_each_member's_sign": {"agree": 2, "disagree": 0}, "on_each_pair's_order": {"agree": 1, "disagree": 0}, "mean_difference": -0.11, "mean_absolute_difference_as_percent_of_the_mean_size": 32.4, "mean_absolute_difference_in_changes_between_members_as_percent_of_their_mean_size": 0.0}}}]}